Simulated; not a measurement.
{"series": "Adsorption of AlMe2Cl on hydroxylated (0001) faces of semiconductors", "what_changes": "the compound", "about": "These values are gathered from the members' own records, and the series may have further members that aren't given here. A pair of members is compared in the methods that have both. The methods disagree on it if two put it in opposite orders, each by more than any stated margin, and it's otherwise too close to tell if one is within that margin. Signs are counted likewise. A percentage is null where the mean size is within the margin. Agreement between methods doesn't show that they're right.", "quantities": [{"quantity": "adsorption energy, in eV", "methods_and_checks": ["Plane-wave PAW DFT, with one adsorbate in a periodic slab's cell. A learned potential proposed the poses, r²SCAN+rVV10 relaxed the best, and the other functionals took its lowest structure, which they relaxed again on metals and left as it was elsewhere, so another form may be lower in them. Each value is for the lowest structure found in which the adsorbate stays whole, counted from the clean slab and the free adsorbate, and is negative for binding. A member that reacted in every start, or in effect in its lowest structure, is missing. Reactions weren't searched for and no barrier was calculated, so a member with no remark on a lower product may be only metastable too. Members can also differ in their cell, as each one's coverage shows, and unlike surfaces in their slab's thickness and in how fully they're ended."], "members": [{"member": "4H-SiC(0001), with one OH on each top Si atom", "note": "1.0 per nm²; Al bonded to the surface's O at 2.00 Å, hydrogen-bonded; counted from the monomer, though its vapour can be largely dimers; its class is unchecked against measurements", "r²SCAN+rVV10": -1.03, "rev-vdW-DF2": -0.86, "RPBE-D3": -0.76, "HSE06-D3": -1.06, "ωB97M-V": -1.01}, {"member": "AlN(0001), with OH on three in four of the top Al atoms and H₂O on the rest", "note": "1.0 per nm²; Al bonded to the surface's O at 1.87 Å, hydrogen-bonded; counted from a metastable form of the clean slab; counted from the monomer, though its vapour can be largely dimers; its class is unchecked against measurements", "r²SCAN+rVV10": -1.79, "rev-vdW-DF2": -1.58, "RPBE-D3": -1.37, "HSE06-D3": -1.87, "ωB97M-V": -1.66}, {"member": "GaN(0001), with OH on three in four of the top Ga atoms and H₂O on the rest", "note": "1.0 per nm²; Al bonded to the surface's O at 1.87 Å, hydrogen-bonded; counted from a metastable form of the clean slab; counted from the monomer, though its vapour can be largely dimers; its class is unchecked against measurements", "r²SCAN+rVV10": -1.75, "rev-vdW-DF2": -1.49, "RPBE-D3": -1.34, "HSE06-D3": -1.8, "ωB97M-V": -1.67}, {"member": "hydroxylated wurtzite ZnO(0001), with 5.6 bridging OH per nm²", "note": "0.9 per nm²; Al bonded to the surface's O at 1.77 Å, with 5 Zn–O bonds of the slab opened; counted from the monomer, though its vapour can be largely dimers; the search also met a lower product of a reaction, at -3.97 eV in r²SCAN+rVV10; its class is unchecked against measurements", "r²SCAN+rVV10": -3.19, "rev-vdW-DF2": -2.78, "RPBE-D3": -2.91, "HSE06-D3": -3.32, "ωB97M-V": -3.14}], "agreement": {"margin": 0.05, "all methods": {"on_each_member's_sign": {"agree": 4, "disagree": 0}, "on_each_pair's_order": {"agree": 5, "disagree": 0, "too_close_to_tell": 1}}, "rev-vdW-DF2 against r²SCAN+rVV10": {"on_each_member's_sign": {"agree": 4, "disagree": 0}, "on_each_pair's_order": {"agree": 5, "disagree": 0, "too_close_to_tell": 1}, "mean_difference": 0.263, "mean_absolute_difference_as_percent_of_the_mean_size": 13.5, "mean_absolute_difference_in_changes_between_members_as_percent_of_their_mean_size": 11.8}, "RPBE-D3 against r²SCAN+rVV10": {"on_each_member's_sign": {"agree": 4, "disagree": 0}, "on_each_pair's_order": {"agree": 5, "disagree": 0, "too_close_to_tell": 1}, "mean_difference": 0.345, "mean_absolute_difference_as_percent_of_the_mean_size": 17.8, "mean_absolute_difference_in_changes_between_members_as_percent_of_their_mean_size": 8.9}, "HSE06-D3 against r²SCAN+rVV10": {"on_each_member's_sign": {"agree": 4, "disagree": 0}, "on_each_pair's_order": {"agree": 5, "disagree": 0, "too_close_to_tell": 1}, "mean_difference": -0.0725, "mean_absolute_difference_as_percent_of_the_mean_size": 3.7, "mean_absolute_difference_in_changes_between_members_as_percent_of_their_mean_size": 5.1}, "ωB97M-V against r²SCAN+rVV10": {"on_each_member's_sign": {"agree": 4, "disagree": 0}, "on_each_pair's_order": {"agree": 5, "disagree": 0, "too_close_to_tell": 1}, "mean_difference": 0.07, "mean_absolute_difference_as_percent_of_the_mean_size": 3.6, "mean_absolute_difference_in_changes_between_members_as_percent_of_their_mean_size": 5.5}}}]}